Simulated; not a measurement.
{"material": "R-3c CaCO₃(10-14) on Ibam SiS₂(010)", "family": "junctions of semiconductors and insulators", "design": {"substrate": "SiS2", "film": "CaCO3", "fit": 1}, "method": "One abrupt interface between two stoichiometric slabs in vacuum, at 0 K, with the film strained to the substrate. Indices are on the axes of each space group's standard setting. Each crystal was relaxed beforehand in r²SCAN+rVV10 in VASP. The learned potential PET-MAD ranked its faces and endings, and with D3 chose the arrangement, and but for magnetic metals and some other magnets set the film's thinning and inner displacements and each slab's far face, which DFT holds as they are. r²SCAN+rVV10 in our DFT code (PAW, 480 eV, dipole correction) relaxed up to 6 Å on each side of the interface, and the same atoms of each slab alone, for up to three pairs of endings. The values are those of the pair with the highest work of separation less the cost of its two cuts, which is the potential's less what the bare slabs gain in DFT. Band edges are those of the unstrained bulk crystals in HSE06, plus any spin–orbit shift from r²SCAN in VASP, lined up by the atoms' potentials in each slab's middle, and followed to the interface along any field there.", "check_against_measurements": {"summary": "The valence offsets were compared with published measurements on 103 pairs, whatever face was measured, and the conduction offsets on 40, many of them derived from measured gaps. They were 0.91 and 0.93 eV off (root mean square). Half of the valence offsets were within 0.38 eV, but 19 missed by over 1 eV, and the worst by 3.9 eV. Sorted afterwards, those with a face that is said to be made neutral by a partly filled plane, or with a warning of a field, did no better than predicting no change, and those with a gap of over 6 eV were about 1.2 eV off. The work and the dipole are unchecked. About a fifth of the library was added after this comparison: most of its magnets, ordered alloys and semimetals, every crystal of over 24 atoms, and those with Pr, Nd or a noble gas.", "properties": {"valence offset": {"bar": "missed, with a mean error in a change of 0.92 eV, against a bar of 0.35 and 1.76 for predicting no change", "least_change_taken_as_resolved": "0.95 eV"}, "conduction offset": {"bar": "missed, with a mean error in a change of 0.70 eV, against a bar of 0.35 and 1.42 for predicting no change", "least_change_taken_as_resolved": "0.95 eV"}}}, "known_limit": "Our DFT code often warns that a k-mesh, which is shifted off Γ, lacks the crystal's symmetry. For 107 bulk crystals with that warning, the HSE06 gaps were within 0.1 eV of VASP's. Its effect on the slabs is untested.", "warnings": ["Nothing tests how far the two crystals would react in time, or whether this interface could be grown. Other faces, endings or oxygen contents can give very different values."], "substrate": {"formula": "SiS2", "space_group": "Ibam", "lattice_lengths_A": [5.58, 9.494, 5.525], "face": "(010)", "cells_in_the_ending": 1, "outer_planes_before_relaxing": "S₂, Si₂ at 1.1 Å, S₂ at 2.3 Å", "on_the_relaxed_bare_face": "each element's outermost atom lies at a depth of 0.0 Å for S and 1.2 Å for Si", "hse06_gap_eV": 3.88, "r2scan_rvv10_gap_without_spin_orbit_coupling_eV": 3.13, "spin_orbit_coupling_included": false, "bare_ionisation_energy_eV": 6.88, "bare_electron_affinity_eV": 3.01}, "film": {"formula": "CaCO3", "space_group": "R-3c", "lattice_lengths_A": [5.006, 5.006, 16.782], "face": "(10-14)", "cells_in_the_ending": 1, "outer_planes_before_relaxing": "O₂, Ca₂C₂O₂ at 0.8 Å, O₂ at 1.6 Å", "on_the_relaxed_bare_face": "each element's outermost atom lies at a depth of 0.0 Å for O, 0.6 Å for C and 0.7 Å for Ca", "note": "The lattice lengths are the unstrained crystal's, and the bare levels the strained film's.", "hse06_gap_eV": 7.13, "r2scan_rvv10_gap_without_spin_orbit_coupling_eV": 5.76, "spin_orbit_coupling_included": false, "bare_ionisation_energy_eV": 7.54, "bare_electron_affinity_eV": 0.41}, "fit": "3 cells of CaCO₃(10-14) on 4 of SiS₂(010), with [20-2-1] along [101], in 123.3 Å² and 276 atoms; the film is strained by +4.6% and −2.4% in the plane and −0.1% along its normal", "values": {"valence_offset_eV": -0.42, "conduction_offset_eV": 2.84, "work_of_separation_J_per_m2": 0.28, "shortest_distance_across_A": 3.02, "interface_dipole_eV": 0.24, "alignment": "straddling (type I), with the lower conduction edge in SiS₂ and the higher valence edge in SiS₂"}, "standard_errors": {}, "definitions": {"valence_offset_eV": "The film's valence edge less the substrate's.", "conduction_offset_eV": "The film's conduction edge less the substrate's.", "work_of_separation_J_per_m2": "The energy to part the interface into two relaxed slabs, with the film still strained.", "shortest_distance_across_A": "The shortest distance between an atom of the substrate and one of the film.", "interface_dipole_eV": "How far joining raises the film's levels against the substrate's, from where a common vacuum level puts them."}, "search": ["the learned potential PET-MAD, with D3's dispersion, relaxed 32 placings, and has a work of separation of 0.27 J/m² for this one", "SiS₂ ends, before relaxing and in one cell of its face, in S₂, Si₂ at 1.1 Å, S₂ at 2.3 Å", "CaCO₃ ends, before relaxing and in one cell of its face, in O₂, Ca₂C₂O₂ at 0.8 Å, O₂ at 1.6 Å"], "other_endings": [], "bonding": "shortest distance across 3.02 Å (Ca–S, the film's atom first); contacts within 1.17 times their covalent radii and 0.7 Å of both atoms' shortest: Ca–S 4.1 per nm² at 3.02–3.27 Å", "structure": {"cell_A": [[5.525, 5.58, 0.0], [-11.049, 11.159, 0.0], [0.0, 0.0, 50.4]], "symbols": "S S Si Si S S S S Si Si S S S S Si Si S S S S Si Si S S S S Si Si S S S S Si Si S S S S Si Si S S S S Si Si S S S S Si Si S S S S Si Si S S S S Si Si S S S S Si Si S S S S Si Si S S S S Si Si S S S S Si Si S S S S Si Si S S O O Ca Ca C C O O O O O O Ca Ca C C O O O O O O Ca Ca C C O O O O O O Ca Ca C C O O O O O O Ca Ca C C O O O O O O Ca Ca C C O O O O O O Ca Ca C C O O O O O O Ca Ca C C O O O O O O Ca Ca C C O O O O O O Ca Ca C C O O O O O O Ca Ca C C O O O O O O Ca Ca C C O O O O O O Ca Ca C C O O O O O O Ca Ca C C O O O O O O Ca Ca C C O O O O O O Ca Ca C C O O O O O O Ca Ca C C O O O O O O Ca Ca C C O O O O", "substrate_atoms": 96, "positions_from_the_learned_potential_A": [[-5.53, 9.52, 7.51], [-2.76, 7.23, 7.51], [-1.38, 8.37, 8.66], [-4.15, 8.37, 8.66], [-5.53, 7.21, 9.8], [-2.77, 9.53, 9.8], [-2.76, 6.75, 12.37], [-5.52, 9.99, 12.37], [-4.14, 11.16, 13.5], [-1.38, 11.16, 13.5], [-2.76, 9.99, 14.63], [-5.52, 6.75, 14.63], [-5.52, 9.54, 17.12], [-2.76, 7.2, 17.12], [-1.38, 8.37, 18.25], [-4.14, 8.37, 18.25], [-5.52, 7.2, 19.38], [-2.76, 9.54, 19.38], [-2.74, 6.77, 22.02], [-5.53, 10.05, 21.84], [-4.2, 5.67, 23.12], [-1.41, 5.55, 23.15], [-2.84, 10.13, 24.2], [0.04, 6.68, 24.25], [-5.53, 15.1, 7.51], [-2.76, 12.81, 7.51], [-6.91, 8.37, 8.66], [-4.15, 13.95, 8.66], [-5.53, 12.79, 9.8], [-8.29, 9.53, 9.8], [-2.76, 12.33, 12.37], [-5.52, 15.57, 12.37], [-9.67, 11.16, 13.5], [-6.91, 11.16, 13.5], [-8.29, 9.99, 14.63], [-5.52, 12.33, 14.63], [-5.52, 15.12, 17.12], [-2.76, 12.78, 17.12], [-6.91, 8.37, 18.25], [-4.14, 13.95, 18.25], [-5.52, 12.78, 19.38], [-8.29, 9.54, 19.38], [-2.8, 12.37, 21.85], [-5.57, 15.57, 21.82], [-4.21, 11.26, 22.99], [-1.44, 11.28, 23.06], [-8.27, 9.92, 24.06], [-5.58, 6.99, 24.05], [-0.0, 3.94, 7.51], [-8.29, 12.81, 7.51], [-6.91, 13.95, 8.66], [1.38, 2.79, 8.66], [-0.0, 1.63, 9.8], [2.76, 3.95, 9.8], [-8.29, 12.33, 12.37], [0.0, 4.41, 12.37], [1.38, 5.58, 13.5], [4.14, 5.58, 13.5], [2.76, 4.41, 14.63], [0.0, 1.17, 14.63], [0.0, 3.96, 17.12], [-8.29, 12.78, 17.12], [-6.91, 13.95, 18.25], [1.38, 2.79, 18.25], [0.0, 1.62, 19.38], [2.76, 3.96, 19.38], [-8.37, 12.31, 21.85], [-0.06, 4.36, 21.99], [-9.68, 11.08, 22.98], [-6.95, 11.17, 22.96], [2.77, 4.24, 24.12], [-5.62, 12.43, 24.05], [-0.0, 9.52, 7.51], [2.76, 7.23, 7.51], [-1.38, 2.79, 8.66], [1.38, 8.37, 8.66], [-0.0, 7.21, 9.8], [-2.77, 3.95, 9.8], [2.76, 6.75, 12.37], [0.0, 9.99, 12.37], [-4.14, 5.58, 13.5], [-1.38, 5.58, 13.5], [-2.76, 4.41, 14.63], [0.0, 6.75, 14.63], [0.0, 9.54, 17.12], [2.76, 7.2, 17.12], [-1.38, 2.79, 18.25], [1.38, 8.37, 18.25], [0.0, 7.2, 19.38], [-2.76, 3.96, 19.38], [2.74, 6.71, 22.01], [-0.04, 10.04, 22.03], [1.39, 5.48, 23.09], [4.13, 5.48, 23.07], [-2.86, 4.41, 24.23], [0.01, 0.99, 24.26], [-1.07, 4.12, 42.89], [4.07, 4.45, 42.89], [1.88, 4.69, 42.16], [-0.86, 1.91, 42.15], [-5.89, 15.53, 42.24], [-8.54, 12.64, 42.23], [2.29, 7.09, 42.36], [1.5, 2.3, 42.37], [-5.57, 16.5, 41.43], [-0.22, 5.53, 41.4], [2.65, 4.57, 39.99], [-1.01, 2.68, 39.99], [-10.55, 10.72, 39.2], [-7.79, 13.52, 39.2], [0.0, 2.81, 39.2], [2.79, 5.58, 39.2], [0.93, 1.92, 39.19], [1.9, 6.51, 39.18], [0.06, 3.84, 38.43], [3.81, 5.64, 38.42], [-2.56, 2.96, 36.96], [2.98, 3.02, 36.98], [0.76, 3.55, 36.18], [3.53, 6.34, 36.18], [-7.07, 14.27, 36.18], [-9.81, 11.43, 36.19], [1.17, 5.89, 36.14], [0.36, 1.21, 36.22], [4.09, 4.14, 35.4], [-1.45, 4.09, 35.38], [1.42, 3.26, 33.95], [3.28, 7.04, 33.97], [-6.31, 15.01, 33.17], [-9.07, 12.22, 33.17], [-1.25, 1.55, 33.16], [1.53, 4.29, 33.18], [-0.38, 0.61, 33.13], [0.66, 5.23, 33.21], [-1.13, 2.58, 32.39], [2.53, 4.39, 32.37], [1.78, 7.28, 30.94], [1.71, 1.78, 30.92], [-0.51, 2.24, 30.16], [2.25, 5.03, 30.14], [-8.31, 12.98, 30.14], [-5.55, 15.74, 30.16], [-0.08, 4.6, 30.17], [4.58, 5.47, 30.21], [-8.15, 13.98, 29.36], [-2.68, 2.86, 29.38], [0.03, 2.01, 27.94], [2.05, 5.67, 27.95], [-7.34, 13.83, 27.17], [-10.19, 11.06, 27.14], [3.03, 5.91, 27.13], [0.37, 2.99, 27.15], [4.01, 5.07, 27.08], [-0.45, 3.99, 27.0], [2.98, 6.95, 26.4], [1.48, 2.92, 26.54], [-4.75, 7.84, 42.89], [0.39, 8.17, 42.89], [-1.8, 8.41, 42.16], [-4.54, 5.63, 42.15], [1.47, 8.09, 42.24], [-1.18, 5.2, 42.23], [-1.39, 10.81, 42.36], [-2.18, 6.02, 42.37], [1.79, 9.06, 41.43], [-3.9, 9.25, 41.4], [-1.03, 8.29, 39.99], [-4.69, 6.4, 39.99], [-3.19, 3.28, 39.2], [-0.43, 6.08, 39.2], [-3.68, 6.53, 39.2], [-0.9, 9.3, 39.2], [-2.75, 5.64, 39.19], [-1.78, 10.23, 39.18], [-3.62, 7.56, 38.43], [0.13, 9.36, 38.42], [-6.25, 6.68, 36.96], [-0.7, 6.74, 36.98], [-2.92, 7.27, 36.18], [-0.16, 10.06, 36.18], [0.29, 6.83, 36.18], [-2.45, 3.99, 36.19], [-2.52, 9.61, 36.14], [-3.33, 4.93, 36.22], [0.41, 7.86, 35.4], [-5.14, 7.81, 35.38], [-2.26, 6.98, 33.95], [-0.4, 10.76, 33.97], [1.06, 7.57, 33.17], [-1.7, 4.78, 33.17], [-4.93, 5.27, 33.16], [-2.15, 8.01, 33.18], [-4.06, 4.33, 33.13], [-3.03, 8.95, 33.21], [-4.82, 6.3, 32.39], [-1.15, 8.11, 32.37], [-1.88, 11.02, 30.93], [-1.98, 5.47, 30.94], [-4.19, 5.97, 30.13], [-1.42, 8.77, 30.14], [-0.95, 5.54, 30.17], [1.83, 8.31, 30.17], [-3.76, 8.32, 30.22], [0.91, 9.2, 30.19], [-0.8, 6.57, 29.41], [-6.36, 6.6, 29.34], [-3.46, 5.78, 27.94], [-1.65, 9.42, 27.96], [-0.08, 6.38, 27.21], [-2.84, 3.57, 27.19], [-0.62, 9.66, 27.19], [-3.26, 6.81, 27.15], [0.33, 8.77, 27.13], [-4.15, 7.75, 27.12], [-0.57, 10.73, 26.53], [-2.22, 6.85, 26.44], [-8.44, 11.56, 42.89], [-3.29, 11.89, 42.89], [-5.48, 12.13, 42.16], [-8.23, 9.35, 42.15], [-2.21, 11.81, 42.24], [-4.86, 8.92, 42.23], [-5.08, 14.53, 42.36], [-5.86, 9.73, 42.37], [-1.89, 12.78, 41.43], [-7.59, 12.96, 41.4], [-4.71, 12.01, 39.99], [-8.38, 10.12, 39.99], [-6.87, 7.0, 39.2], [-4.11, 9.8, 39.2], [-7.37, 10.25, 39.2], [-4.58, 13.02, 39.2], [-6.44, 9.36, 39.19], [-5.46, 13.95, 39.18], [-7.3, 11.28, 38.43], [-3.56, 13.08, 38.42], [-9.93, 10.4, 36.96], [-4.39, 10.46, 36.98], [-6.6, 10.99, 36.18], [-3.84, 13.78, 36.18], [-3.39, 10.55, 36.18], [-6.13, 7.71, 36.19], [-6.2, 13.33, 36.14], [-7.01, 8.65, 36.22], [-3.27, 11.58, 35.4], [-8.82, 11.53, 35.38], [-5.95, 10.7, 33.95], [-4.09, 14.48, 33.97], [-2.62, 11.29, 33.17], [-5.38, 8.5, 33.17], [-8.62, 8.99, 33.16], [-5.83, 11.73, 33.18], [-7.74, 8.05, 33.13], [-6.71, 12.67, 33.21], [-8.5, 10.02, 32.39], [-4.84, 11.83, 32.37], [-5.58, 14.71, 30.93], [-5.69, 9.19, 30.94], [-7.91, 9.68, 30.16], [-5.12, 12.46, 30.15], [-4.65, 9.25, 30.17], [-1.84, 12.04, 30.13], [-7.44, 12.02, 30.17], [-2.8, 12.9, 30.15], [-4.52, 10.25, 29.38], [-10.09, 10.29, 29.34], [-7.49, 9.46, 27.94], [-5.27, 12.83, 27.91], [-3.78, 10.15, 27.18], [-6.49, 7.4, 27.14], [-4.39, 13.28, 27.07], [-7.06, 10.37, 27.11], [-3.34, 12.57, 26.83], [-7.77, 11.44, 26.94], [-4.64, 14.39, 26.48], [-5.99, 10.12, 26.46]], "relaxed_positions_A": [[-5.53, 9.52, 7.51], [-2.76, 7.23, 7.51], [-1.38, 8.37, 8.66], [-4.15, 8.37, 8.66], [-5.53, 7.21, 9.8], [-2.77, 9.53, 9.8], [-2.76, 6.75, 12.37], [-5.52, 9.99, 12.37], [-4.14, 11.16, 13.5], [-1.38, 11.16, 13.5], [-2.76, 9.99, 14.63], [-5.52, 6.75, 14.63], [-5.52, 9.54, 17.12], [-2.76, 7.2, 17.12], [-1.38, 8.37, 18.25], [-4.14, 8.37, 18.25], [-5.52, 7.2, 19.38], [-2.76, 9.54, 19.38], [-2.74, 6.76, 21.99], [-5.52, 10.04, 21.8], [-4.19, 5.66, 23.1], [-1.4, 5.55, 23.13], [-2.84, 10.13, 24.16], [0.04, 6.7, 24.21], [-5.53, 15.1, 7.51], [-2.76, 12.81, 7.51], [-6.91, 8.37, 8.66], [-4.15, 13.95, 8.66], [-5.53, 12.79, 9.8], [-8.29, 9.53, 9.8], [-2.76, 12.33, 12.37], [-5.52, 15.57, 12.37], [-9.67, 11.16, 13.5], [-6.91, 11.16, 13.5], [-8.29, 9.99, 14.63], [-5.52, 12.33, 14.63], [-5.52, 15.12, 17.12], [-2.76, 12.78, 17.12], [-6.91, 8.37, 18.25], [-4.14, 13.95, 18.25], [-5.52, 12.78, 19.38], [-8.29, 9.54, 19.38], [-2.79, 12.38, 21.82], [-5.56, 15.55, 21.79], [-4.2, 11.26, 22.96], [-1.43, 11.28, 23.04], [-8.27, 9.92, 24.02], [-5.58, 6.99, 24.04], [-0.0, 3.94, 7.51], [-8.29, 12.81, 7.51], [-6.91, 13.95, 8.66], [1.38, 2.79, 8.66], [-0.0, 1.63, 9.8], [2.76, 3.95, 9.8], [-8.29, 12.33, 12.37], [0.0, 4.41, 12.37], [1.38, 5.58, 13.5], [4.14, 5.58, 13.5], [2.76, 4.41, 14.63], [0.0, 1.17, 14.63], [0.0, 3.96, 17.12], [-8.29, 12.78, 17.12], [-6.91, 13.95, 18.25], [1.38, 2.79, 18.25], [0.0, 1.62, 19.38], [2.76, 3.96, 19.38], [-8.36, 12.31, 21.8], [-0.06, 4.36, 21.97], [-9.68, 11.09, 22.94], [-6.94, 11.17, 22.92], [2.78, 4.25, 24.1], [-5.62, 12.43, 24.02], [-0.0, 9.52, 7.51], [2.76, 7.23, 7.51], [-1.38, 2.79, 8.66], [1.38, 8.37, 8.66], [-0.0, 7.21, 9.8], [-2.77, 3.95, 9.8], [2.76, 6.75, 12.37], [0.0, 9.99, 12.37], [-4.14, 5.58, 13.5], [-1.38, 5.58, 13.5], [-2.76, 4.41, 14.63], [0.0, 6.75, 14.63], [0.0, 9.54, 17.12], [2.76, 7.2, 17.12], [-1.38, 2.79, 18.25], [1.38, 8.37, 18.25], [0.0, 7.2, 19.38], [-2.76, 3.96, 19.38], [2.75, 6.7, 21.96], [-0.03, 10.04, 22.0], [1.39, 5.49, 23.07], [4.13, 5.48, 23.03], [-2.85, 4.41, 24.2], [0.01, 1.01, 24.21], [-1.08, 4.1, 42.87], [4.07, 4.43, 42.88], [1.88, 4.67, 42.15], [-0.86, 1.88, 42.14], [-5.9, 15.51, 42.22], [-8.55, 12.62, 42.22], [2.28, 7.06, 42.34], [1.5, 2.27, 42.35], [-5.58, 16.48, 41.41], [-0.23, 5.5, 41.39], [2.65, 4.55, 39.97], [-1.02, 2.65, 39.97], [-10.56, 10.7, 39.18], [-7.8, 13.5, 39.18], [-0.0, 2.79, 39.19], [2.78, 5.56, 39.18], [0.92, 1.9, 39.17], [1.9, 6.49, 39.16], [0.06, 3.81, 38.41], [3.81, 5.61, 38.41], [-2.57, 2.94, 36.95], [2.97, 2.99, 36.97], [0.76, 3.53, 36.17], [3.52, 6.32, 36.17], [-7.08, 14.25, 36.16], [-9.82, 11.41, 36.17], [1.16, 5.87, 36.13], [0.35, 1.19, 36.2], [4.09, 4.12, 35.39], [-1.46, 4.06, 35.37], [1.41, 3.24, 33.94], [3.27, 7.01, 33.95], [-6.31, 14.99, 33.16], [-9.07, 12.2, 33.15], [-1.26, 1.53, 33.15], [1.53, 4.27, 33.16], [-0.38, 0.59, 33.11], [0.65, 5.21, 33.19], [-1.14, 2.56, 32.38], [2.52, 4.36, 32.35], [1.78, 7.26, 30.93], [1.72, 1.77, 30.91], [-0.5, 2.23, 30.16], [2.26, 5.02, 30.14], [-8.3, 12.97, 30.13], [-5.54, 15.73, 30.15], [-0.07, 4.59, 30.15], [4.59, 5.46, 30.2], [-8.14, 13.98, 29.35], [-2.67, 2.84, 29.37], [0.03, 2.02, 27.94], [2.06, 5.64, 27.95], [-7.32, 13.83, 27.18], [-10.18, 11.07, 27.16], [3.03, 5.9, 27.12], [0.38, 2.98, 27.14], [4.03, 5.08, 27.05], [-0.43, 3.99, 26.97], [2.96, 6.95, 26.4], [1.49, 2.88, 26.53], [-4.76, 7.81, 42.87], [0.38, 8.15, 42.88], [-1.81, 8.39, 42.15], [-4.55, 5.6, 42.14], [1.47, 8.07, 42.22], [-1.18, 5.18, 42.22], [-1.4, 10.78, 42.34], [-2.18, 5.99, 42.35], [1.79, 9.04, 41.41], [-3.91, 9.22, 41.39], [-1.04, 8.26, 39.97], [-4.7, 6.37, 39.97], [-3.19, 3.26, 39.18], [-0.43, 6.06, 39.18], [-3.69, 6.51, 39.19], [-0.9, 9.28, 39.18], [-2.76, 5.62, 39.17], [-1.78, 10.21, 39.16], [-3.63, 7.53, 38.41], [0.12, 9.33, 38.41], [-6.25, 6.66, 36.95], [-0.71, 6.71, 36.97], [-2.93, 7.25, 36.17], [-0.16, 10.04, 36.17], [0.29, 6.81, 36.16], [-2.45, 3.97, 36.17], [-2.52, 9.59, 36.13], [-3.33, 4.91, 36.2], [0.4, 7.84, 35.39], [-5.14, 7.78, 35.37], [-2.27, 6.96, 33.94], [-0.41, 10.73, 33.95], [1.06, 7.55, 33.16], [-1.71, 4.76, 33.15], [-4.94, 5.25, 33.15], [-2.16, 7.99, 33.16], [-4.06, 4.31, 33.11], [-3.03, 8.93, 33.19], [-4.82, 6.28, 32.38], [-1.16, 8.08, 32.35], [-1.88, 11.01, 30.91], [-1.98, 5.46, 30.92], [-4.18, 5.97, 30.13], [-1.42, 8.76, 30.14], [-0.95, 5.53, 30.16], [1.84, 8.29, 30.16], [-3.75, 8.32, 30.21], [0.92, 9.19, 30.18], [-0.81, 6.56, 29.39], [-6.35, 6.59, 29.33], [-3.47, 5.77, 27.93], [-1.64, 9.41, 27.95], [-0.05, 6.39, 27.22], [-2.82, 3.58, 27.2], [-0.62, 9.65, 27.18], [-3.26, 6.79, 27.15], [0.34, 8.77, 27.11], [-4.14, 7.75, 27.11], [-0.59, 10.73, 26.51], [-2.2, 6.82, 26.45], [-8.44, 11.53, 42.87], [-3.3, 11.87, 42.88], [-5.49, 12.11, 42.15], [-8.23, 9.32, 42.14], [-2.22, 11.79, 42.22], [-4.86, 8.9, 42.22], [-5.08, 14.5, 42.34], [-5.87, 9.71, 42.35], [-1.9, 12.76, 41.41], [-7.59, 12.94, 41.39], [-4.72, 11.98, 39.97], [-8.38, 10.09, 39.97], [-6.88, 6.98, 39.18], [-4.11, 9.78, 39.18], [-7.37, 10.23, 39.19], [-4.58, 12.99, 39.18], [-6.44, 9.34, 39.17], [-5.47, 13.93, 39.16], [-7.31, 11.25, 38.41], [-3.56, 13.05, 38.41], [-9.93, 10.38, 36.95], [-4.39, 10.43, 36.97], [-6.61, 10.97, 36.17], [-3.85, 13.76, 36.17], [-3.4, 10.53, 36.16], [-6.14, 7.69, 36.17], [-6.2, 13.31, 36.13], [-7.01, 8.63, 36.2], [-3.28, 11.56, 35.39], [-8.82, 11.5, 35.37], [-5.95, 10.68, 33.94], [-4.09, 14.45, 33.95], [-2.63, 11.27, 33.16], [-5.39, 8.48, 33.15], [-8.62, 8.97, 33.15], [-5.84, 11.71, 33.16], [-7.75, 8.03, 33.11], [-6.72, 12.65, 33.19], [-8.5, 10.0, 32.38], [-4.84, 11.8, 32.35], [-5.58, 14.69, 30.92], [-5.69, 9.17, 30.92], [-7.9, 9.66, 30.16], [-5.11, 12.45, 30.15], [-4.65, 9.24, 30.17], [-1.84, 12.02, 30.12], [-7.44, 12.01, 30.15], [-2.79, 12.89, 30.12], [-4.51, 10.25, 29.37], [-10.07, 10.28, 29.34], [-7.48, 9.47, 27.93], [-5.25, 12.81, 27.91], [-3.76, 10.15, 27.19], [-6.48, 7.4, 27.15], [-4.39, 13.28, 27.06], [-7.06, 10.37, 27.1], [-3.33, 12.59, 26.8], [-7.75, 11.44, 26.93], [-4.67, 14.39, 26.48], [-5.98, 10.11, 26.45]], "largest_force_eV_per_A": 0.136}, "notes_on_the_results": {"warnings": ["In the slab of CaCO₃, the elements' potentials have shifted from the bulk's by amounts that differ by 0.35 eV, and their mean places its edges."]}, "run_times": ["structure search with the learned potential PET-MAD and D3 (276 atoms): 1,151 s on 16 vCPUs (Intel Xeon).", "r²SCAN+rVV10 potentials and edges of a bulk crystal in our DFT code, 2 runs (6 to 10 atoms): 4 to 12 s each on 16 vCPUs (AMD EPYC, Intel Xeon).", "HSE06 band edges of a bulk crystal in our DFT code, 2 runs (6 to 10 atoms): 6 to 7 s each on 16 vCPUs (AMD EPYC).", "r²SCAN+rVV10 relaxation of a slab in our DFT code, 3 runs (96 to 276 atoms): 42 to 1,094 s each on 16 vCPUs (Intel Xeon).", "r²SCAN+rVV10 single point of a slab in our DFT code, 3 runs (96 to 276 atoms): 130 to 859 s each on 16 vCPUs (Intel Xeon)."]}